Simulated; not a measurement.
{"property": "ideal tensile strength", "host": "P", "host_structure": "black-phosphorus-type", "load": "tension along [0 0 1]", "series": ["Ideal strengths of black-phosphorus-type P", "The ideal strength of black-phosphorus-type crystals in tension along [0 0 1]"], "definition": "The crystal is stretched along [0 0 1], which is z, with its atoms and the other five stresses relaxed. The x axis is along [1 0 0]. The ideal strength is the first peak of the true stress against the engineering strain, along a path that keeps the cell's periodicity and the symmetry that the load leaves. It is an upper bound for a crystal with no defects, and real ones usually fail far below it.", "method": "r²SCAN+rVV10, rev-vdW-DF2 and optB88-vdW each relaxed the crystal and followed its own path, in VASP 6.6.1 (a patched build), in a cell of 4 atoms with 1,296 k-points and Gaussian smearing of 0.1 eV. All values are from plane waves to 600 eV and the PAW dataset P_h. Stresses were corrected for the basis's Pulay stress. An optimiser of ours relaxed whatever the load's symmetry leaves free, until what was left should change the stress by about 1% or 0.02 GPa, though a point, even the peak, can be some 6% high where the crystal is about to give way. The highest point was then nudged, within that symmetry, and relaxed again more tightly. A fall of under 2% or 0.03 GPa isn't counted as a peak. The peak is the highest calculated point, so its strain can be off by half a step, and its stress can be about 2% low. HSE06 is a single point at r²SCAN+rVV10's peak, on 96 k-points. Its stress is the slope of its energy along that path, with r²SCAN+rVV10's change to the finer mesh added, so it only estimates its own peak. It has no dispersion. The runs had no spin, and at the highest stress a start from parallel moments found no lower state. r²SCAN+rVV10's path was tested near its highest stress, and further back if it was unstable there. The test took the phonons by finite displacements (Phonopy), at the 8 wavevectors of a supercell of 32 atoms with 24 k-points, and long waves in every direction from the elastic constants under that stress. It misses instabilities at other wavevectors, and any that has healed by that strain. Wavevectors are in the conventional cell's reciprocal vectors. Gaps are those on the k-mesh. There is no spin–orbit coupling, zero-point motion or temperature.", "known_errors": "On the cases calculated so far, the main method missed its check against published measurements, most of them taken from abstracts or at second hand: the limit in tension should be at least the strength of the best whiskers, nanowires and sheets, and was 2.4 times that at the median of 31 axes. But it was over 10% below in 5, mostly fcc metals along [1 1 0], whose measurements are themselves doubtful. Over all, the order was right in 84% of the pairs whose measurements differ by over 30%. In a sample of cases, a finer k-mesh with less smearing moved most peaks by under 1%, but several metals' by up to 7%. Where a curve pauses, the mesh can also decide whether that pause counts as the first peak, and so change the value severalfold. Single points in a second code, our DFT code, on the same structures gave most peak stresses within 2%, and all over 1 GPa within 6%. Where PBEsol's peak was estimated in the same way as HSE06's, as a test, it missed that functional's own by 1% at the median, but by over 10% in a few cases. ", "peak_stress_GPa": {"r2SCAN+rVV10": 8.47, "rev-vdW-DF2": 7.45, "optB88-vdW": 7.24, "HSE06": 10.6}, "agreement": "The methods span 3.36 GPa, or 40% of their mean size.", "strain_at_the_peak_percent": {"r2SCAN+rVV10": 27.5, "rev-vdW-DF2": 30.0, "optB88-vdW": 30.0}, "how_the_path_ends": {"r2SCAN+rVV10, rev-vdW-DF2 and optB88-vdW": "The stress passes through a smooth peak."}, "earlier_instability": "In r²SCAN+rVV10 no tested phonon or long wave is clearly unstable at a strain of 25.0%, where the stress is 98% of its highest.", "peak_stress_over_modulus_under_this_load_r2SCAN+rVV10": 0.165, "unstrained_crystal": {"space_group": "Cmce (64)", "conventional_cell_to_which_the_indices_refer": {"r2SCAN+rVV10": {"a_ang": 3.3, "b_ang": 10.681, "c_ang": 4.464}, "rev-vdW-DF2": {"a_ang": 3.33, "b_ang": 10.51, "c_ang": 4.356}, "optB88-vdW": {"a_ang": 3.338, "b_ang": 10.724, "c_ang": 4.471}}, "modulus_under_this_load_from_the_elastic_constants_r2SCAN+rVV10_GPa": 51, "the_same_from_a_parabola_through_the_path's_first_three_points_r2SCAN+rVV10_GPa": 51, "structure_r2SCAN+rVV10": {"cell_ang": [[1.65, -5.34, 0.0], [1.65, 5.34, 0.0], [0.0, 0.0, 4.464]], "atoms_ang": ["P 1.650 -4.282 0.380", "P 1.650 -1.058 2.612", "P 1.650 1.058 1.852", "P 1.650 4.282 4.084"]}}, "path_r2SCAN+rVV10": {"columns": ["strain_percent", "stress_GPa", "energy_meV_per_atom", "volume_change_percent", "strain_along_x_percent", "strain_along_y_percent", "the_P–P_bond_that_stretches_most_ang", "space_between_layers_ang", "gap_eV"], "rows": ["0.0 | 0.0 | 0.0 | 0.0 | 0.0 | 0.0 | 2.249 | 3.223 | 0.01", "1.0 | 0.51 | 0.3 | 0.9 | -0.2 | 0.1 | 2.251 | 3.233 | 0.06", "2.5 | 1.26 | 1.9 | 2.2 | -0.4 | 0.2 | 2.253 | 3.247 | 0.18", "5.0 | 2.46 | 7.6 | 4.5 | -0.8 | 0.3 | 2.258 | 3.271 | 0.28", "7.5 | 3.57 | 16.9 | 6.8 | -1.1 | 0.4 | 2.263 | 3.294 | 0.3", "10.0 | 4.53 | 29.2 | 9.0 | -1.3 | 0.5 | 2.269 | 3.314 | 0.23", "12.5 | 5.43 | 44.4 | 11.2 | -1.6 | 0.4 | 2.276 | 3.329 | 0.16", "15.0 | 6.15 | 62.0 | 13.3 | -1.7 | 0.3 | 2.284 | 3.34 | 0.0", "17.5 | 6.93 | 81.7 | 15.2 | -1.9 | -0.1 | 2.292 | 3.342 | 0.0", "20.0 | 7.5 | 103.1 | 16.8 | -2.0 | -0.7 | 2.303 | 3.328 | 0.0", "22.5 | 8.05 | 126.0 | 17.9 | -2.1 | -1.7 | 2.315 | 3.297 | 0.0", "25.0 | 8.29 | 149.8 | 18.7 | -2.2 | -2.9 | 2.329 | 3.253 | 0.0", "27.5 | 8.47 | 173.8 | 18.3 | -2.2 | -5.1 | 2.345 | 3.161 | 0.0", "30.0 | 8.44 | 197.9 | 17.6 | -2.3 | -7.4 | 2.362 | 3.059 | 0.0", "32.5 | 8.22 | 220.8 | 16.1 | -2.3 | -10.3 | 2.378 | 2.936 | 0.0"]}, "tests_of_stability_r2SCAN+rVV10": {"columns": ["strain_percent", "lowest_phonon", "stiffness_of_the_softest_long_wave_GPa"], "rows": ["25.0 | 0.46i THz at q = (0, 1, 0) | -0.6"]}, "path_rev-vdW-DF2_strain_percent_and_stress_GPa": "0.0 0.0; 1.0 0.45; 2.5 1.04; 5.0 2.03; 7.5 2.99; 10.0 3.89; 12.5 4.67; 15.0 5.35; 17.5 5.93; 20.0 6.45; 22.5 6.82; 25.0 7.09; 27.5 7.32; 30.0 7.45; 32.5 7.37; 35.0 6.99", "path_optB88-vdW_strain_percent_and_stress_GPa": "0.0 0.0; 1.0 0.48; 2.5 1.13; 5.0 2.19; 7.5 3.17; 10.0 4.06; 12.5 4.81; 15.0 5.52; 17.5 6.04; 20.0 6.6; 22.5 6.96; 25.0 7.12; 27.5 7.21; 30.0 7.24; 31.2 7.2; 32.5 6.98", "at_the_highest_stress_r2SCAN+rVV10": {"space_group": "Cmce (64)", "stresses_xx_yy_zz_yz_xz_xy_GPa_tension_positive": [0.01, 0.0, 8.47, 0.0, 0.0, 0.0], "bonds_in_the_cell_with_their_lengths_unstrained_and_here_ang": ["2 P–P: 2.25 to 2.35", "4 P–P: 2.21 to 2.19"], "structure": {"cell_ang": [[1.613, -5.069, 0.0], [1.613, 5.069, 0.0], [0.0, 0.0, 5.691]], "atoms_ang": ["P 1.613 -4.115 0.681", "P 1.613 -0.954 3.527", "P 1.613 0.954 2.164", "P 1.613 4.115 5.010"]}}, "gaps_there_on_HSE06's_mesh_eV": {"HSE06": 0.0, "r2SCAN+rVV10": 0.0}, "run_times": ["r²SCAN+rVV10 relaxation of the crystal, in VASP (4 atoms): 580 s on 16 vCPUs (AMD EPYC).", "r²SCAN+rVV10 relaxations along the path, in VASP, 2 runs (4 atoms): 739 to 1,246 s each on 16 vCPUs (AMD EPYC).", "r²SCAN+rVV10 single point at the peak, and a trial of moments, in VASP (4 atoms): 307 s on 16 vCPUs (AMD EPYC).", "HSE06 single point at the peak, in VASP (4 atoms): 178 s on 32 vCPUs (AMD EPYC).", "r²SCAN+rVV10 single point at the peak, in VASP (4 atoms): 22 s on 16 vCPUs (AMD EPYC).", "r²SCAN+rVV10 phonons and stiffness of the unstrained crystal, in VASP (32 atoms): 1,477 s on 32 vCPUs (AMD EPYC).", "r²SCAN+rVV10 phonons and stiffness of the strained crystal, in VASP (32 atoms): 1,001 s on 32 vCPUs (Intel Xeon).", "rev-vdW-DF2 relaxation of the crystal, in VASP (4 atoms): 295 s on 16 vCPUs (AMD EPYC).", "rev-vdW-DF2 relaxations along the path, in VASP (4 atoms): 1,232 s on 16 vCPUs (Intel Xeon).", "optB88-vdW relaxation of the crystal, in VASP (4 atoms): 227 s on 16 vCPUs (AMD EPYC).", "optB88-vdW relaxations along the path, in VASP (4 atoms): 1,327 s on 16 vCPUs (AMD EPYC)."]}